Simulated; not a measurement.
{"formula": "As8Se9", "space_group": "R-3m", "property": "a calculation that gave no result", "of": {"calculation": "G₀W₀", "settings": {"start": "HSE06"}}, "method": {"name": "G₀W₀, for the crystal as relaxed in r²SCAN+rVV10", "program": "dft"}, "caution": "The crystal's structure or ground state is in some doubt; see the notes after the results.", "structure": {"cell": {"a": 3.765, "c": 95.658}, "sites": [["As", "6c", 0, 0, 0.1163], ["As", "6c", 0, 0, 0.1735], ["As", "6c", 0, 0, 0.3517], ["As", "6c", 0, 0, 0.4131], ["Se", "3a", 0, 0, 0], ["Se", "6c", 0, 0, 0.0646], ["Se", "6c", 0, 0, 0.2352], ["Se", "6c", 0, 0, 0.2998], ["Se", "6c", 0, 0, 0.465]], "relaxed_in": "r²SCAN+rVV10", "starting_structure": "a guess, made by putting other elements into another crystal's structure, and relaxing or resizing it with learned potentials"}, "ground_state": {"method": "r²SCAN+rVV10", "program": "dft", "energy_above_hull_meV_per_atom": 36, "magnetic_order": "none"}, "notes_on_the_results": {"notes": ["The basis couldn't be extrapolated, since the starting functional has too narrow a gap, or doesn't converge, on the coarser k-meshes to which we limit that step. It counts as no value, but on 25 k-points and with nothing extrapolated, the gap was 0.22 eV at the start and 0.27 in G₀W₀.", "The remaining notes are on the crystal's structure and ground state.", "Another structure of this formula, one built by analogy with a form of As₈S₉, in space group P2/c, made of separate As₄Se₄ and As₄Se₅ groups, lies 14 meV per atom below the crystal.", "The ground state's bands, in r²SCAN+rVV10, touch or overlap only slightly, and that functional can close a real gap."]}, "run_times": {"this_calculation": ["G₀W₀@HSE06 quasiparticle energies with their ground state, 2 runs (17 atoms): 1.7 min (16 k-points, 1,021 bands, 100 eV screening cutoff) and 2.4 min (4 k-points, 2,015 bands, 165 eV screening cutoff) on 16 vCPUs (Intel Xeon).", "G₀W₀@HSE06 quasiparticle energies with their ground state (17 atoms, 25 k-points, 1,021 bands, 100 eV screening cutoff): 57 s on 60 vCPUs (Intel Xeon).", "Together these used 2.0 vCPU-hours."]}}